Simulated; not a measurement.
{"material": "amorphous Si₈₇La₁₃ oxide", "family": "silicate, aluminate and oxynitride glasses", "design": {"Al": 0, "Mg": 0, "Sr": 0, "La": 13, "Y": 0, "Sc": 0, "Ta": 0, "Ti": 0, "nitrogen": 0}, "nominal_atomic_percent": {"Si": 29.64, "La": 4.43, "O": 65.93}, "method": "One small cell of this glass, which a learned potential quenched from the melt. r²SCAN in the DFT code relaxed the atoms without spin, in a cell whose volume the potential had set, and HSE06 was run on the result. A gap lies between a cell's highest filled and lowest empty levels at Γ, so tail and defect states count. The formation energy is from the elements' crystals and O₂ and N₂ molecules, with no correction. The quench is many orders of magnitude faster than any real melt's, and the glass has no hydrogen or pores, so a deposited film may be denser or lighter. This composition may crystallise or unmix when it is really melted.", "check_against_measurements": "None of these values has been checked against measurements.", "atoms_in_the_cell": {"La": 2, "O": 53, "Si": 25}, "shows_crystalline_order": false, "formation_energy_ev_per_atom": -2.988, "r2scan_gap_ev": 5.259, "hse06_gap_ev": 6.368, "relaxation": {"converged": true, "steps": 7, "energy_change_ev": -0.113, "largest_force_left_ev_per_angstrom": 0.041}, "structure_from_the_learned_potential": {"cubic_cell_side_angstrom": 10.636, "positions_angstrom": {"La": [[2.168, 10.24, 9.882], [0.634, 8.256, 7.092]], "O": [[6.834, 1.864, 0.926], [5.372, 4.047, 1.203], [10.037, 2.987, 8.185], [4.736, 0.072, 8.893], [6.732, 6.455, 8.054], [1.752, 5.701, 7.255], [4.976, 5.437, 3.424], [4.171, 6.024, 8.232], [1.034, 9.047, 5.028], [5.152, 8.433, 7.573], [1.508, 1.61, 5.703], [3.758, 0.227, 5.722], [5.4, 6.362, 5.86], [0.597, 6.331, 1.123], [7.123, 8.327, 1.79], [9.532, 2.067, 1.294], [3.431, 0.057, 3.092], [9.206, 5.608, 8.127], [8.452, 10.36, 0.854], [5.879, 1.96, 7.217], [5.74, 10.076, 4.258], [3.579, 8.513, 4.431], [9.433, 0.439, 7.472], [3.521, 4.659, 5.539], [5.919, 3.768, 5.211], [0.931, 3.767, 1.1], [7.152, 10.022, 8.42], [1.088, 4.116, 5.161], [7.247, 1.512, 5.014], [5.743, 8.607, 10.162], [1.82, 6.604, 4.838], [8.001, 3.482, 6.689], [7.666, 6.715, 10.427], [1.866, 10.267, 7.508], [4.183, 1.754, 1.334], [8.504, 1.513, 9.6], [0.503, 1.001, 9.524], [0.824, 8.874, 0.28], [3.286, 1.82, 7.725], [3.039, 5.287, 1.657], [5.031, 2.544, 9.66], [9.177, 8.47, 7.766], [2.235, 7.754, 8.773], [2.142, 5.26, 9.845], [1.692, 8.087, 2.628], [2.793, 2.578, 3.578], [8.189, 10.175, 3.409], [5.28, 6.618, 1.084], [1.62, 1.299, 1.552], [9.705, 8.331, 2.154], [7.772, 9.734, 5.917], [0.241, 2.447, 3.407], [7.687, 4.225, 9.252]], "Si": [[8.791, 3.98, 8.014], [4.149, 10.028, 4.397], [8.405, 9.291, 2.07], [1.411, 2.673, 4.499], [8.317, 1.299, 0.536], [2.549, 0.794, 6.647], [5.728, 9.397, 8.756], [3.034, 1.449, 2.416], [6.757, 2.669, 6.042], [6.465, 7.557, 0.551], [0.517, 7.924, 1.515], [9.861, 1.437, 8.699], [2.008, 8.109, 4.189], [2.053, 5.268, 5.702], [5.326, 6.819, 7.404], [2.592, 6.204, 8.61], [4.984, 5.056, 4.98], [7.237, 10.556, 4.652], [4.65, 5.344, 1.845], [5.405, 2.563, 0.61], [1.677, 5.177, 0.772], [0.381, 2.405, 1.783], [8.394, 9.808, 7.404], [4.784, 1.652, 8.347], [7.828, 5.869, 9.055]]}}, "structure_relaxed_by_dft": {"cubic_cell_side_angstrom": 10.636, "positions_angstrom": {"La": [[2.132, 10.203, 9.852], [0.66, 8.181, 6.995]], "O": [[6.836, 1.861, 0.978], [5.374, 4.066, 1.159], [10.013, 3.021, 8.263], [4.76, 0.041, 8.881], [6.733, 6.514, 8.068], [1.753, 5.689, 7.277], [4.986, 5.401, 3.422], [4.171, 6.025, 8.208], [1.073, 9.102, 4.972], [5.125, 8.435, 7.552], [1.518, 1.634, 5.721], [3.749, 0.216, 5.687], [5.437, 6.362, 5.848], [0.591, 6.345, 1.055], [7.117, 8.347, 1.781], [9.542, 2.087, 1.299], [3.406, 0.048, 3.069], [9.173, 5.605, 8.144], [8.483, 10.37, 0.89], [5.924, 1.938, 7.228], [5.736, 10.096, 4.206], [3.61, 8.496, 4.378], [9.328, 0.541, 7.446], [3.545, 4.672, 5.551], [5.92, 3.753, 5.236], [0.938, 3.784, 1.12], [7.187, 9.944, 8.463], [1.103, 4.145, 5.161], [7.248, 1.511, 4.989], [5.716, 8.568, 10.147], [1.83, 6.659, 4.922], [8.025, 3.472, 6.681], [7.655, 6.695, 10.446], [1.868, 10.238, 7.484], [4.196, 1.777, 1.36], [8.465, 1.52, 9.631], [0.453, 0.961, 9.496], [0.797, 8.914, 0.317], [3.313, 1.781, 7.717], [3.033, 5.293, 1.673], [5.05, 2.498, 9.666], [9.258, 8.542, 7.709], [2.226, 7.75, 8.794], [2.187, 5.244, 9.855], [1.7, 8.015, 2.612], [2.791, 2.582, 3.586], [8.206, 10.144, 3.435], [5.268, 6.627, 1.108], [1.622, 1.319, 1.563], [9.699, 8.304, 2.172], [7.703, 9.734, 5.937], [0.236, 2.473, 3.428], [7.608, 4.233, 9.22]], "Si": [[8.759, 3.986, 8.032], [4.144, 10.022, 4.362], [8.413, 9.281, 2.083], [1.416, 2.694, 4.512], [8.319, 1.308, 0.572], [2.551, 0.771, 6.633], [5.735, 9.367, 8.74], [3.027, 1.464, 2.42], [6.785, 2.654, 6.04], [6.46, 7.553, 0.55], [0.508, 7.918, 1.509], [9.813, 1.455, 8.711], [2.026, 8.125, 4.17], [2.079, 5.284, 5.729], [5.325, 6.826, 7.393], [2.603, 6.209, 8.623], [5.008, 5.052, 4.988], [7.223, 10.552, 4.647], [4.644, 5.336, 1.845], [5.417, 2.557, 0.614], [1.678, 5.184, 0.767], [0.387, 2.423, 1.803], [8.4, 9.833, 7.393], [4.806, 1.614, 8.339], [7.797, 5.869, 9.063]]}}, "run_times": ["a learned potential's quench at 7 K/ps in LAMMPS, 4 melts to a run, 4 runs (399 to 402 atoms): 6,590 to 6,943 s each on 4 vCPUs (AMD EPYC).", "a learned potential's quench of 6 small cells in LAMMPS (82 atoms): 232 s on 4 vCPUs (AMD EPYC).", "r²SCAN relaxation, 6 runs (80 to 82 atoms): 36 to 86 s each on 16 vCPUs (Intel Xeon).", "r²SCAN single point, 6 runs (80 to 82 atoms): 8 to 12 s each on 16 vCPUs (Intel Xeon).", "HSE06 single point, 6 runs (80 to 82 atoms): 23 to 28 s each on 16 vCPUs (Intel Xeon)."]}